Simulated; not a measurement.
{"material": "amorphous Si₆₇Y₂₆Ti₇ oxide", "family": "silicate, aluminate and oxynitride glasses", "design": {"Al": 0, "Mg": 0, "Sr": 0, "La": 0, "Y": 26, "Sc": 0, "Ta": 0, "Ti": 7, "nitrogen": 0}, "nominal_atomic_percent": {"Si": 23.34, "Y": 9.06, "Ti": 2.44, "O": 65.16}, "method": "One small cell of this glass, which a learned potential quenched from the melt. r²SCAN in the DFT code relaxed the atoms without spin, in a cell whose volume the potential had set, and HSE06 was run on the result. A gap lies between a cell's highest filled and lowest empty levels at Γ, so tail and defect states count. The formation energy is from the elements' crystals and O₂ and N₂ molecules, with no correction. The quench is many orders of magnitude faster than any real melt's, and the glass has no hydrogen or pores, so a deposited film may be denser or lighter. This composition may crystallise or unmix when it is really melted.", "check_against_measurements": "None of these values has been checked against measurements.", "atoms_in_the_cell": {"O": 51, "Si": 19, "Ti": 2, "Y": 6}, "shows_crystalline_order": false, "formation_energy_ev_per_atom": -3.094, "r2scan_gap_ev": 3.717, "hse06_gap_ev": 5.057, "relaxation": {"converged": true, "steps": 7, "energy_change_ev": -0.121, "largest_force_left_ev_per_angstrom": 0.052}, "structure_from_the_learned_potential": {"cubic_cell_side_angstrom": 10.377, "positions_angstrom": {"O": [[4.543, 8.327, 3.827], [1.247, 7.765, 2.851], [0.305, 4.775, 6.508], [2.903, 4.236, 4.165], [2.892, 7.293, 10.207], [2.778, 4.654, 7.055], [3.817, 4.79, 9.649], [8.008, 2.27, 1.125], [9.128, 1.75, 9.18], [9.373, 8.124, 1.625], [0.096, 3.65, 4.145], [1.325, 4.389, 9.325], [3.19, 5.352, 1.77], [10.301, 6.625, 9.097], [9.578, 6.076, 3.234], [2.708, 2.753, 1.842], [0.179, 2.276, 1.03], [5.587, 8.607, 9.465], [4.108, 9.175, 1.584], [7.624, 7.184, 10.342], [5.258, 6.396, 0.562], [3.168, 2.567, 8.547], [8.257, 0.25, 3.856], [8.024, 3.8, 3.31], [2.261, 9.547, 5.273], [4.292, 8.249, 6.456], [6.445, 1.586, 5.253], [5.338, 0.705, 10.31], [5.737, 0.183, 3.124], [1.063, 0.951, 2.993], [8.429, 5.156, 5.302], [6.704, 8.276, 2.193], [2.148, 2.215, 6.11], [1.08, 1.088, 8.238], [1.947, 8.405, 7.709], [3.366, 0.137, 7.528], [6.086, 6.164, 8.436], [9.231, 1.323, 6.686], [0.513, 5.919, 1.07], [6.631, 3.532, 9.208], [2.118, 0.363, 0.724], [5.038, 3.676, 2.643], [9.577, 7.163, 6.622], [5.858, 6.476, 5.109], [9.751, 9.583, 8.37], [8.348, 5.036, 7.838], [6.837, 0.202, 8.211], [7.673, 9.759, 0.28], [6.223, 3.998, 6.741], [6.476, 9.192, 5.269], [9.321, 4.249, 10.221]], "Si": [[9.217, 2.666, 0.136], [6.754, 4.723, 8.098], [7.898, 8.356, 1.073], [9.233, 4.688, 3.939], [9.885, 0.807, 8.043], [2.76, 4.165, 8.597], [0.178, 5.301, 10.011], [6.124, 7.063, 9.76], [2.952, 9.142, 6.63], [5.36, 7.98, 5.239], [3.425, 4.005, 2.638], [2.451, 1.519, 7.536], [1.582, 1.596, 1.582], [6.419, 10.075, 9.641], [3.67, 6.017, 0.371], [0.042, 6.986, 2.188], [9.289, 5.561, 6.639], [6.771, 0.223, 4.444], [5.34, 9.067, 2.586]], "Ti": [[0.132, 7.986, 7.947], [1.755, 3.944, 5.629]], "Y": [[2.357, 9.453, 3.156], [6.196, 4.433, 4.59], [7.243, 1.979, 7.231], [3.337, 9.383, 9.921], [5.899, 2.674, 0.732], [9.336, 1.858, 3.145]]}}, "structure_relaxed_by_dft": {"cubic_cell_side_angstrom": 10.377, "positions_angstrom": {"O": [[4.518, 8.369, 3.853], [1.248, 7.71, 2.866], [0.304, 4.72, 6.539], [2.913, 4.18, 4.142], [2.873, 7.295, 10.227], [2.804, 4.646, 7.004], [3.815, 4.825, 9.602], [8.066, 2.263, 1.132], [9.139, 1.725, 9.177], [9.365, 8.131, 1.667], [0.114, 3.672, 4.157], [1.325, 4.458, 9.288], [3.154, 5.321, 1.747], [10.267, 6.666, 9.125], [9.55, 6.067, 3.248], [2.761, 2.724, 1.793], [0.221, 2.285, 1.013], [5.593, 8.59, 9.522], [4.064, 9.189, 1.608], [7.62, 7.162, 0.026], [5.232, 6.382, 0.593], [3.102, 2.587, 8.536], [8.236, 0.291, 3.806], [8.026, 3.772, 3.354], [2.232, 9.56, 5.313], [4.305, 8.282, 6.476], [6.429, 1.625, 5.235], [5.384, 0.7, 10.321], [5.707, 0.212, 3.116], [1.12, 0.937, 2.943], [8.441, 5.147, 5.327], [6.671, 8.304, 2.195], [2.085, 2.224, 6.103], [1.051, 1.029, 8.193], [1.956, 8.433, 7.744], [3.381, 0.173, 7.519], [6.09, 6.158, 8.471], [9.174, 1.308, 6.677], [0.49, 5.909, 1.078], [6.63, 3.542, 9.226], [2.12, 0.387, 0.609], [5.052, 3.686, 2.632], [9.652, 7.148, 6.595], [5.857, 6.517, 5.111], [9.697, 9.548, 8.319], [8.358, 5.058, 7.856], [6.854, 0.137, 8.202], [7.699, 9.747, 0.286], [6.234, 4.018, 6.757], [6.467, 9.242, 5.247], [9.338, 4.235, 10.201]], "Si": [[9.264, 2.648, 0.117], [6.77, 4.728, 8.115], [7.891, 8.358, 1.108], [9.228, 4.675, 3.956], [9.846, 0.777, 8.015], [2.754, 4.194, 8.562], [0.159, 5.324, 10.001], [6.128, 7.043, 9.808], [2.954, 9.161, 6.65], [5.366, 8.024, 5.249], [3.437, 3.981, 2.616], [2.418, 1.517, 7.527], [1.622, 1.58, 1.533], [6.452, 10.055, 9.644], [3.651, 6.013, 0.369], [0.021, 6.971, 2.21], [9.315, 5.551, 6.651], [6.758, 0.267, 4.415], [5.309, 9.093, 2.594]], "Ti": [[0.146, 7.988, 7.94], [1.75, 3.945, 5.609]], "Y": [[2.346, 9.402, 3.205], [6.206, 4.462, 4.614], [7.186, 1.939, 7.221], [3.364, 9.376, 9.931], [5.965, 2.649, 0.76], [9.402, 1.849, 3.144]]}}, "run_times": ["a learned potential's quench at 7 K/ps in LAMMPS, 4 melts to a run, 4 runs (399 atoms): 3,159 to 3,366 s each on 4 vCPUs (AMD EPYC).", "a learned potential's quench of 6 small cells in LAMMPS (83 atoms): 234 s on 4 vCPUs (AMD EPYC).", "r²SCAN relaxation, 6 runs (78 to 83 atoms): 34 to 71 s each on 16 vCPUs (AMD EPYC, Intel Xeon).", "r²SCAN single point, 6 runs (78 to 83 atoms): 8 to 26 s each on 16 vCPUs (Intel Xeon).", "HSE06 single point, 6 runs (78 to 83 atoms): 13 to 39 s each on 16 vCPUs (AMD EPYC, Intel Xeon)."]}